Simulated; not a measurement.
{"material": "Cmcm CaTi₂O₄(001) on F-43m GaN(100)", "family": "metals on semiconductors and insulators", "design": {"substrate": "GaN F-43m", "film": "CaTi2O4", "fit": 1}, "method": "One abrupt interface between two stoichiometric slabs in vacuum, at 0 K, with the film strained to the substrate. Indices are on the axes of each space group's standard setting. Each crystal was relaxed beforehand in r²SCAN+rVV10 in VASP. The learned potential PET-MAD ranked its faces and endings, and with D3 chose the arrangement, and but for magnetic metals and some other magnets set the film's thinning and inner displacements and each slab's far face, which DFT holds as they are. r²SCAN+rVV10 in our DFT code (PAW, 480 eV, dipole correction) relaxed up to 6 Å on each side of the interface, and the same atoms of each slab alone, for up to three pairs of endings. The values are those of the pair with the highest work of separation less the cost of its two cuts, which is the potential's less what the bare slabs gain in DFT. Band edges are those of the unstrained bulk crystals in HSE06, plus any spin–orbit shift from r²SCAN in VASP, lined up by the atoms' potentials in each slab's middle, and followed to the interface along any field there.", "check_against_measurements": {"summary": "The barriers were compared with published measurements on 249 pairs, whatever face was measured and with a pair's two barriers related by its measured gap, and were 0.45 eV off for electrons and 0.53 for holes (root mean square), with the largest misses on wide gaps. Their differences between two substrates under one metal beat predicting none, though for electrons only narrowly without the gaps of over 5 eV, but those between two metals on one substrate didn't: they were 0.44 eV off against 0.38, though 70% of those measured at 0.2 eV or more had the right sign. The works were compared with those of 62 pairs, mostly from liquid drops on ceramics or glass and then raised by 28% (the median by which the solid metals' calculated surface energies exceed their liquids' measured surface tensions), and were 0.76 J/m² too high on average, most of all on nitrides, SiC and diamond, and their differences were worse than predicting none (1.04 against 0.54 J/m²). The dipole is unchecked. Where two metals' barriers were calculated to differ by 0.65 eV or more, the measured difference was typically a third of that, so a ranking of metals is the calculation's, and may not hold in real contacts. The 25 electron barriers that were calculated at 0.6 eV or less, with 1.5 eV or more for holes, were 0.5 eV too low on average. About a fifth of the library was added after this comparison: most of its magnets, ordered alloys and semimetals, every crystal of over 24 atoms, and those with Pr, Nd or a noble gas. Eleven electron barriers with those metals, seven of them Cr's, were then 0.77 eV off, or 0.43 without Cr on BN, which was 2.2 eV too low. Three more were stopped unfinished.", "properties": {"electron barrier": {"bar": "missed, with an error in a change of substrate of 0.63 eV, against a bar of 0.40 and 1.31 for predicting no change", "least_change_taken_as_resolved": "0.65 eV"}, "hole barrier": {"bar": "missed, with an error in a change of substrate of 0.80 eV, against a bar of 0.40 and 1.71 for predicting no change", "least_change_taken_as_resolved": "0.8 eV"}}, "failed": {"a barrier's change between two metals on one substrate": "an error of 0.44 eV, against a bar of 0.40 and 0.38 for predicting no change", "work of separation": "an error in a change of 1.04 J/m², against a bar of 0.45 and 0.54 for predicting no change"}}, "known_limit": "Against measurements of liquid metals on crystals with a gap, this method's works of separation did worse than predicting no change. They are those of ideal, clean faces, and can be many times the measured ones, above all on diamond, SiC and nitrides. Our DFT code often warns that a k-mesh, which is shifted off Γ, lacks the crystal's symmetry. For 107 bulk crystals with that warning, the HSE06 gaps were within 0.1 eV of VASP's. Its effect on the slabs is untested.", "warnings": ["Nothing tests how far the two crystals would react in time, or whether this interface could be grown. Other faces, endings or oxygen contents can give very different values."], "caution": "Some of these results are doubtful; see the notes after them.", "substrate": {"formula": "GaN", "space_group": "F-43m", "lattice_lengths_A": [4.497, 4.497, 4.497], "face": "(100)", "cells_in_the_ending": 2, "outer_planes_before_relaxing": "N, Ga₂ at 1.1 Å, N₂ at 2.2 Å", "on_the_relaxed_bare_face": "each element's outermost atom lies at a depth of 0.0 Å for N and 1.2 Å for Ga", "hse06_gap_eV": 3.0, "r2scan_rvv10_gap_without_spin_orbit_coupling_eV": 2.14, "spin_orbit_coupling_included": true, "bare_ionisation_energy_eV": 9.23, "bare_electron_affinity_eV": 6.22}, "film": {"formula": "CaTi2O4", "space_group": "Cmcm", "lattice_lengths_A": [3.07, 9.7, 10.027], "face": "(001)", "cells_in_the_ending": 1, "outer_planes_before_relaxing": "O, Ti at 0.4 Å, O at 1.1 Å, Ti at 1.7 Å", "on_the_relaxed_bare_face": "each element's outermost atom lies at a depth of 0.0 Å for O, 0.6 Å for Ti and 3.5 Å for Ca", "note": "The lattice lengths are the unstrained crystal's, and the bare levels the strained film's.", "bare_work_function_eV": 2.87}, "fit": "4 cells of CaTi₂O₄(001) on 6 of GaN(100), with [100] along [01-1], in 60.7 Å² and 192 atoms; the film is strained by +3.6% and −1.7% in the plane and −0.3% along its normal", "values": {"electron_barrier_eV": 0.63, "hole_barrier_eV": 2.37, "work_of_separation_J_per_m2": 3.85, "shortest_distance_across_A": 1.76, "interface_dipole_eV": -3.99}, "standard_errors": {}, "definitions": {"electron_barrier_eV": "The substrate's conduction edge less the Fermi level.", "hole_barrier_eV": "The Fermi level less the substrate's valence edge.", "work_of_separation_J_per_m2": "The energy to part the interface into two relaxed slabs, with the film still strained.", "shortest_distance_across_A": "The shortest distance between an atom of the substrate and one of the film.", "interface_dipole_eV": "How far joining raises the film's levels against the substrate's, from where a common vacuum level puts them."}, "search": ["the learned potential PET-MAD, with D3's dispersion, relaxed 32 placings of 4 pairs of endings, and has a work of separation of 3.59 J/m² for this one", "GaN(100) is made neutral by a partly filled outer plane, and ends, before relaxing and in 2 cells of its face, in N, Ga₂ at 1.1 Å, N₂ at 2.2 Å", "CaTi₂O₄ ends, before relaxing and in one cell of its face, in O, Ti at 0.4 Å, O at 1.1 Å, Ti at 1.7 Å"], "other_endings": ["in the same DFT with GaN ending in Ga, N₂ at 1.1 Å, Ga₂ at 2.2 Å, which ranks 0.61 J/m² behind: electron barrier 0.89 eV, hole barrier 2.11 eV, dipole −0.46 eV and work of separation 2.88 J/m², with a bare ionisation energy of 5.44 eV for GaN and Ti–N nearest across (its joined cell's furthest atom, of Ga, moved 3.41 Å; less sure, for a rearranged joined cell and the start of a reaction or of mixing)", "in the same DFT with GaN ending in Ga, N₂ at 1.1 Å, Ga₂ at 2.2 Å and CaTi₂O₄ ending in CaO, O at 1.4 Å, Ti at 1.9 Å, O at 2.5 Å, which ranks 1.32 J/m² behind: electron barrier 0.80 eV, hole barrier 2.20 eV, dipole −0.94 eV and work of separation 2.18 J/m², with a bare ionisation energy of 5.44 eV for GaN, a bare work function of 2.30 eV for CaTi₂O₄ and O–Ga nearest across (its joined cell's furthest atom, of Ca, moved 1.98 Å; less sure, for a rearranged joined cell and the start of a reaction or of mixing)"], "bonding": "shortest distance across 1.76 Å (Ti–N, the film's atom first); contacts within 1.17 times their covalent radii and 0.7 Å of both atoms' shortest: Ti–N 6.6 per nm² at 1.76–2.07 Å, O–Ga 6.6 per nm² at 1.94–2.00 Å, Ti–Ga 3.3 per nm² at 2.89–2.98 Å", "structure": {"cell_A": [[0.0, 6.359, 0.0], [-9.539, -3.18, 0.0], [0.0, 0.0, 48.0]], "symbols": "N Ga Ga N N Ga Ga N N Ga Ga N N Ga Ga N N Ga Ga N N Ga Ga N N Ga Ga N N Ga Ga N N Ga Ga N N Ga Ga N N Ga Ga N N Ga Ga N N Ga Ga N N Ga Ga N N Ga Ga N N Ga Ga N N Ga Ga N N Ga Ga N N Ga Ga N N Ga Ga N N Ga Ga N N Ga Ga N N Ga Ga N N Ga Ga N N Ga Ga N N Ga Ga N N Ga Ga N Ca O O Ti O Ti O Ca O O Ti O Ti O Ca O O Ti O Ti O Ca O O Ti O Ti O Ca O O Ti O Ti O Ca O O Ti O Ti O Ca O O Ti O Ti O Ca O O Ti O Ti O Ca O O Ti O Ti O Ca O O Ti O Ti O Ca O O Ti O Ti O Ca O O Ti O Ti O", "substrate_atoms": 108, "positions_from_the_learned_potential_A": [[-6.42, 1.59, 6.56], [-9.53, -2.92, 7.77], [-6.35, 2.92, 7.78], [-4.77, 3.18, 8.88], [-7.95, 3.18, 8.88], [-4.75, 1.59, 10.02], [-4.79, -1.59, 10.01], [-6.36, 1.59, 11.12], [-6.36, -1.59, 11.13], [-3.18, 3.18, 12.25], [-6.36, 3.18, 12.25], [-4.77, 3.18, 13.38], [-7.95, 3.18, 13.38], [-7.95, -1.59, 14.5], [-7.95, 1.59, 14.5], [-6.36, 1.59, 15.62], [-6.36, -1.59, 15.62], [0.0, 0.0, 16.75], [-6.36, 3.18, 16.75], [-4.77, 3.18, 17.87], [-7.95, 3.18, 17.87], [-4.77, 1.59, 19.0], [-4.77, 4.77, 19.0], [-6.36, 1.59, 20.12], [-6.36, -1.59, 20.12], [-9.54, 3.18, 21.23], [-6.36, 3.18, 21.23], [-4.77, 3.18, 22.36], [-7.96, 3.18, 22.37], [-7.96, -1.58, 23.47], [-7.96, 1.58, 23.48], [-6.34, 1.54, 24.57], [-6.34, -1.55, 24.57], [-6.57, -0.0, 25.79], [-6.33, 3.18, 25.53], [-7.86, 3.17, 26.58], [-0.06, 1.59, 6.56], [-3.17, 3.44, 7.77], [-9.53, -0.26, 7.78], [-7.95, -0.0, 8.88], [-1.59, 3.18, 8.88], [-7.93, -1.59, 10.02], [-7.97, 1.59, 10.01], [-0.0, 1.59, 11.12], [-9.54, 1.59, 11.13], [-6.36, -0.0, 12.25], [-0.0, 3.18, 12.25], [-7.95, -0.0, 13.38], [-1.59, 3.18, 13.38], [-1.59, 4.77, 14.5], [-1.59, 1.59, 14.5], [-0.0, 1.59, 15.62], [-0.0, 4.77, 15.62], [-3.18, 3.18, 16.75], [0.0, 3.18, 16.75], [-7.95, 0.0, 17.87], [-1.59, 3.18, 17.87], [-7.95, -1.59, 19.0], [-7.95, 1.59, 19.0], [0.0, 1.59, 20.12], [0.0, 4.77, 20.12], [-3.18, 3.18, 21.23], [-0.0, 3.18, 21.22], [-7.96, -0.0, 22.36], [-1.59, 3.18, 22.36], [-1.57, 4.76, 23.47], [-1.57, 1.6, 23.47], [-0.02, 1.61, 24.63], [-0.02, 4.75, 24.64], [-9.52, 3.18, 25.68], [-9.38, -0.0, 25.82], [-1.62, 3.17, 26.87], [-3.24, 4.77, 6.56], [-6.35, 0.26, 7.77], [-3.17, -0.26, 7.78], [-1.59, -0.0, 8.88], [-4.77, 0.0, 8.88], [-1.57, 4.77, 10.02], [-1.61, 1.59, 10.01], [-3.18, 4.77, 11.12], [-3.18, 1.59, 11.13], [-0.0, 6.36, 12.25], [-3.18, 0.0, 12.25], [-1.59, -0.0, 13.38], [-4.77, -0.0, 13.38], [-4.77, 1.59, 14.5], [-4.77, 4.77, 14.5], [-3.18, 4.77, 15.62], [-3.18, 1.59, 15.62], [-6.36, -0.0, 16.75], [-3.18, 0.0, 16.75], [-1.59, -0.0, 17.87], [-4.77, 0.0, 17.87], [-1.59, 4.77, 19.0], [-1.59, 1.59, 19.0], [-3.18, 4.77, 20.12], [-3.18, 1.59, 20.12], [-6.36, -0.0, 21.23], [-3.16, 0.0, 21.22], [-1.58, -0.0, 22.37], [-4.75, 0.0, 22.33], [-4.77, 1.57, 23.44], [-4.77, -1.57, 23.44], [-3.18, 4.77, 24.6], [-3.18, 1.59, 24.6], [-3.09, 3.18, 25.66], [-3.25, -0.0, 25.66], [-4.81, -0.0, 26.75], [-2.31, -0.02, 41.39], [-5.57, -0.02, 41.44], [-3.5, 4.75, 40.17], [-4.89, -0.02, 39.72], [-1.29, 3.16, 39.05], [-2.48, 4.75, 38.42], [-3.83, -0.02, 38.01], [-4.92, -1.61, 36.59], [-1.87, 4.76, 36.59], [-3.84, -0.03, 35.15], [-2.47, 4.75, 34.71], [-1.29, 3.16, 34.09], [-4.88, -0.0, 33.46], [-3.5, 4.77, 33.02], [-2.79, -0.01, 31.32], [-5.29, -0.01, 31.65], [-3.6, 4.74, 29.03], [-4.94, -0.01, 28.5], [-1.36, 3.17, 29.54], [-1.76, 4.69, 28.24], [-1.67, -0.0, 26.83], [-7.08, -1.61, 41.39], [-0.8, 1.57, 41.44], [-8.27, 3.16, 40.17], [-0.12, 1.57, 39.72], [-6.06, 1.57, 39.05], [-7.25, 3.16, 38.42], [-8.6, -1.61, 38.01], [-0.15, -0.02, 36.59], [-6.64, 3.17, 36.59], [-8.61, -1.62, 35.15], [-7.24, 3.16, 34.71], [-6.06, 1.58, 34.09], [-0.11, 1.59, 33.46], [-8.27, 3.18, 33.02], [-6.92, -1.6, 31.47], [-1.05, 1.57, 31.77], [-8.31, 3.17, 30.33], [-0.1, 1.56, 30.13], [-6.32, 1.62, 28.8], [-7.66, 3.17, 28.34], [-9.1, -1.5, 28.25], [-2.31, 3.16, 41.39], [-5.57, 3.16, 41.44], [-3.5, 1.57, 40.17], [-4.89, 3.16, 39.72], [-1.29, -0.02, 39.05], [-2.48, 1.57, 38.42], [-3.83, 3.16, 38.01], [-4.92, 1.57, 36.59], [-1.87, 1.58, 36.59], [-3.84, 3.15, 35.15], [-2.47, 1.57, 34.71], [-1.29, -0.01, 34.09], [-4.88, 3.18, 33.46], [-3.5, 1.59, 33.02], [-2.77, 3.17, 31.38], [-5.28, 3.17, 31.64], [-3.6, 1.6, 29.03], [-4.92, 3.17, 28.52], [-1.31, -0.01, 29.48], [-1.76, 1.66, 28.24], [-4.76, 3.18, 26.71], [-7.08, 1.57, 41.39], [-0.8, 4.75, 41.44], [-8.27, -0.02, 40.17], [-0.12, 4.75, 39.72], [-6.06, -1.61, 39.05], [-7.25, -0.02, 38.42], [-8.6, 1.57, 38.01], [-0.15, 3.16, 36.59], [-6.64, -0.01, 36.59], [-8.61, 1.56, 35.15], [-7.24, -0.02, 34.71], [-6.06, -1.6, 34.09], [-0.11, 4.76, 33.46], [-8.27, 0.0, 33.02], [-6.92, 1.59, 31.47], [-1.04, 4.76, 31.77], [-8.27, -0.01, 30.33], [-0.1, 4.78, 30.13], [-6.32, -1.62, 28.8], [-7.8, -0.01, 28.38], [-9.1, 1.49, 28.25]], "relaxed_positions_A": [[-6.42, 1.59, 6.56], [-9.53, -2.92, 7.77], [-6.35, 2.92, 7.78], [-4.77, 3.18, 8.88], [-7.95, 3.18, 8.88], [-4.75, 1.59, 10.02], [-4.79, -1.59, 10.01], [-6.36, 1.59, 11.12], [-6.36, -1.59, 11.13], [-3.18, 3.18, 12.25], [-6.36, 3.18, 12.25], [-4.77, 3.18, 13.38], [-7.95, 3.18, 13.38], [-7.95, -1.59, 14.5], [-7.95, 1.59, 14.5], [-6.36, 1.59, 15.62], [-6.36, -1.59, 15.62], [0.0, 0.0, 16.75], [-6.36, 3.18, 16.75], [-4.77, 3.18, 17.87], [-7.95, 3.18, 17.87], [-4.77, 1.59, 19.0], [-4.77, 4.77, 19.0], [-6.36, 1.59, 20.12], [-6.36, -1.59, 20.12], [-9.53, 3.18, 21.24], [-6.36, 3.18, 21.25], [-4.76, 3.18, 22.36], [-7.95, 3.18, 22.38], [-7.95, -1.58, 23.5], [-7.95, 1.58, 23.5], [-6.33, 1.55, 24.58], [-6.33, -1.55, 24.58], [-6.52, -0.0, 25.82], [-6.32, 3.18, 25.58], [-7.86, 3.18, 26.59], [-0.06, 1.59, 6.56], [-3.17, 3.44, 7.77], [-9.53, -0.26, 7.78], [-7.95, -0.0, 8.88], [-1.59, 3.18, 8.88], [-7.93, -1.59, 10.02], [-7.97, 1.59, 10.01], [-0.0, 1.59, 11.12], [-9.54, 1.59, 11.13], [-6.36, 0.0, 12.25], [0.0, 3.18, 12.25], [-7.95, 0.0, 13.38], [-1.59, 3.18, 13.38], [-1.59, 4.77, 14.5], [-1.59, 1.59, 14.5], [0.0, 1.59, 15.62], [0.0, 4.77, 15.62], [-3.18, 3.18, 16.75], [0.0, 3.18, 16.75], [-7.95, 0.0, 17.87], [-1.59, 3.18, 17.87], [-7.95, -1.59, 19.0], [-7.95, 1.59, 19.0], [0.0, 1.59, 20.12], [0.0, 4.77, 20.12], [-3.18, 3.18, 21.24], [0.0, 3.18, 21.24], [-7.95, -0.0, 22.37], [-1.59, 3.18, 22.35], [-1.57, 4.76, 23.48], [-1.57, 1.6, 23.48], [-0.02, 1.6, 24.63], [-0.02, 4.75, 24.63], [-9.52, 3.18, 25.72], [-9.44, -0.0, 25.84], [-1.63, 3.18, 26.88], [-3.24, 4.77, 6.56], [-6.35, 0.26, 7.77], [-3.17, -0.26, 7.78], [-1.59, -0.0, 8.88], [-4.77, 0.0, 8.88], [-1.57, 4.77, 10.02], [-1.61, 1.59, 10.01], [-3.18, 4.77, 11.12], [-3.18, 1.59, 11.13], [0.0, 6.36, 12.25], [-3.18, 0.0, 12.25], [-1.59, 0.0, 13.38], [-4.77, 0.0, 13.38], [-4.77, 1.59, 14.5], [-4.77, 4.77, 14.5], [-3.18, 4.77, 15.62], [-3.18, 1.59, 15.62], [-6.36, 0.0, 16.75], [-3.18, 0.0, 16.75], [-1.59, 0.0, 17.87], [-4.77, 0.0, 17.87], [-1.59, 4.77, 19.0], [-1.59, 1.59, 19.0], [-3.18, 4.77, 20.12], [-3.18, 1.59, 20.12], [-6.36, -0.0, 21.24], [-3.16, -0.0, 21.23], [-1.58, -0.0, 22.37], [-4.75, -0.0, 22.33], [-4.76, 1.57, 23.46], [-4.76, -1.57, 23.46], [-3.17, 4.76, 24.59], [-3.17, 1.59, 24.59], [-3.1, 3.18, 25.69], [-3.21, -0.0, 25.67], [-4.75, -0.0, 26.74], [-2.38, -0.01, 41.36], [-5.63, -0.01, 41.41], [-3.57, 4.76, 40.15], [-4.96, -0.01, 39.69], [-1.36, 3.17, 39.02], [-2.54, 4.76, 38.4], [-3.89, -0.01, 37.98], [-4.98, -1.6, 36.56], [-1.94, 4.76, 36.56], [-3.91, -0.02, 35.12], [-2.54, 4.75, 34.68], [-1.35, 3.17, 34.06], [-4.94, 0.0, 33.43], [-3.57, 4.78, 32.99], [-2.87, -0.0, 31.27], [-5.37, -0.0, 31.64], [-3.64, 4.77, 29.05], [-4.99, -0.0, 28.49], [-1.41, 3.18, 29.57], [-1.76, 4.71, 28.26], [-1.64, -0.0, 26.82], [-7.15, -1.6, 41.36], [-0.86, 1.58, 41.41], [-8.34, 3.17, 40.15], [-0.19, 1.58, 39.69], [-6.13, 1.58, 39.02], [-7.31, 3.17, 38.4], [-8.66, -1.6, 37.98], [-0.21, -0.01, 36.56], [-6.71, 3.17, 36.56], [-8.68, -1.61, 35.12], [-7.31, 3.16, 34.68], [-6.12, 1.58, 34.06], [-0.17, 1.59, 33.43], [-8.34, 3.19, 32.99], [-7.0, -1.59, 31.46], [-1.13, 1.58, 31.76], [-8.37, 3.18, 30.29], [-0.16, 1.59, 30.11], [-6.35, 1.6, 28.85], [-7.64, 3.18, 28.37], [-9.14, -1.49, 28.22], [-2.38, 3.17, 41.36], [-5.63, 3.17, 41.41], [-3.57, 1.58, 40.15], [-4.96, 3.17, 39.69], [-1.36, -0.01, 39.02], [-2.54, 1.58, 38.4], [-3.89, 3.17, 37.98], [-4.98, 1.58, 36.56], [-1.94, 1.58, 36.56], [-3.91, 3.16, 35.12], [-2.54, 1.57, 34.68], [-1.35, -0.01, 34.06], [-4.94, 3.18, 33.43], [-3.57, 1.6, 32.99], [-2.83, 3.18, 31.37], [-5.36, 3.18, 31.62], [-3.64, 1.58, 29.05], [-4.96, 3.18, 28.57], [-1.35, -0.0, 29.48], [-1.76, 1.65, 28.26], [-4.75, 3.18, 26.73], [-7.15, 1.58, 41.36], [-0.86, 4.76, 41.41], [-8.34, -0.01, 40.15], [-0.19, 4.76, 39.69], [-6.13, -1.6, 39.02], [-7.31, -0.01, 38.4], [-8.66, 1.58, 37.98], [-0.21, 3.16, 36.56], [-6.71, -0.01, 36.56], [-8.68, 1.57, 35.12], [-7.31, -0.02, 34.68], [-6.12, -1.6, 34.06], [-0.17, 4.77, 33.43], [-8.34, 0.01, 32.99], [-7.0, 1.59, 31.46], [-1.13, 4.78, 31.76], [-8.32, -0.0, 30.31], [-0.16, 4.76, 30.11], [-6.35, -1.6, 28.85], [-7.87, -0.0, 28.37], [-9.14, 1.49, 28.22]], "largest_force_eV_per_A": 0.05}, "notes_on_the_results": {"warnings": ["Alone, the slab of GaN has states deep in its gap, as a face that isn't fully reconstructed does. Its bare levels, the dipole and the work may therefore be far from a real surface's, and so may the line-up where the crystals hardly bond.", "The joined cell has rearranged, moving an atom of O in CaTi₂O₄ by 2.5 Å, and another search could end elsewhere.", "The crystals have begun to react or mix, and the values include that. These atoms have lost at least half of their shortest bonds to their own crystal, and are bonded to the other: 1 O of CaTi₂O₄ (from Ti to Ga)."]}, "run_times": ["structure search with the learned potential PET-MAD and D3 (192 atoms): 370 s on 16 vCPUs (Intel Xeon).", "r²SCAN+rVV10 potentials and edges of a bulk crystal in our DFT code (2 atoms): 6 s on 16 vCPUs (AMD EPYC).", "HSE06 band edges of a bulk crystal in our DFT code (2 atoms): 4 s on 16 vCPUs (AMD EPYC).", "r²SCAN+rVV10 relaxation of a slab in our DFT code, 6 runs (84 to 192 atoms): 563 to 7,058 s each on 16 vCPUs (Intel Xeon).", "r²SCAN+rVV10 single point of a slab in our DFT code, 2 runs (192 atoms): 1,295 to 2,248 s each on 60 vCPUs (Intel Xeon).", "r²SCAN+rVV10 relaxation of a slab in our DFT code, 3 runs (108 to 192 atoms): 314 to 2,966 s each on 16 vCPUs (Intel Xeon).", "r²SCAN+rVV10 single point of a slab in our DFT code, 2 runs (108 atoms): 149 to 210 s each on 16 vCPUs (Intel Xeon).", "r²SCAN+rVV10 single point of a slab in our DFT code, 2 runs (84 atoms): 293 to 467 s each on 16 vCPUs (Intel Xeon).", "r²SCAN+rVV10 single point of a slab in our DFT code (192 atoms): 372 s on 60 vCPUs (AMD EPYC)."]}